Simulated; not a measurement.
{"property": "how strain changes a point defect's energies", "host": "wurtzite AlN", "formula": "AlN", "defect": "B on a site of Al paired with Mg on a site of Al", "symbol": "B_Al–Mg_Al", "method": "Plane-wave PAW DFT, in a supercell of 300 sites with one k-point at Γ, Gaussian smearing of 0.01 eV and no symmetry, at 0 K and without vibrations, dispersion or spin–orbit coupling. Each charge starts from its own lowest site, structure and spin, which a search of many sites, rebonded shapes and random moves had found in r²SCAN and HSE06, without strain and with an older build. HSE06 relaxed the atoms to 0.005 eV/Å without strain, and to 0.01 at each strain of the series. DD-r²SCAN and r²SCAN each moved the atoms again, without strain. Each method has its own lattice and elastic constants, and its cutoff's middle is 510 eV in HSE06, 570 eV in DD-r²SCAN and 570 eV in r²SCAN. DD-r²SCAN is a dielectric-dependent global hybrid on r²SCAN, whose 23.6% of exact exchange is the inverse of r²SCAN's optical permittivity. G₀W₀ gives only the slope of the host's gap, on r²SCAN's orbitals and lattice and among 6×6×2 k-points, and warned that its gap or screening isn't converged. Each relaxed cell was searched for lower electronic states, with an open shell's net spin held. A strained one starts from the unstrained structure and magnetic order, so another form may come lower under strain. Dipoles come from the stress less the perfect supercell's, averaged over the defect's own symmetry. Charged formation energies have Kumagai and Oba's correction, with r²SCAN's static permittivity and its slope in the strain. Their dipoles take the band edge's own slope, in place of the program's estimated offset.", "known_error": "Against measurements, and as a share of their mean size, HSE06 missed the volumes of 12 dopants in Si, Ge, GaAs and diamond by 20% on average, the pressure shifts of 16 levels in Si, Ge, GaAs and InP by 19%, and the traceless dipoles of 6 defects in Si and diamond by 26%, with every clear sign right. Most of those levels' shifts are largely the band's own. No other host was checked, and so no oxide or nitride.", "definitions": "Strain and stress are positive in tension. The conventional cell's a lies along x and its b in the plane of x and y, and tensors are listed as xx, yy, zz, yz, xz and xy. The elastic dipole is minus the formation energy's slope in the strain, with the atoms' chemical potentials fixed. The relaxation volume is that energy's slope in the pressure, where 1 Å³ is 6.24 meV/GPa. It's the crystal's change of volume at a fixed number of sites. An atom's listed neighbours are only its nearest, and may leave out bonds that are over about a tenth longer. A charged defect's values depend on where its electrons go, and have the Fermi level tied to the valence band's top unless they name the conduction band. Where a strain splits either edge, dipoles and slopes take its mean, while the series takes the highest valence state and the lowest conduction one. Under biaxial strain the crystal is a film on the named plane with a free face, and under uniaxial stress a bar along the named direction with free sides, both by linear elasticity. Slopes are for the printed orientation under each equivalent plane or direction. The series takes at each sign the one that lowers the energy most, as if the defect could turn. Each charge is oriented and turned by itself, so the difference of two charges' printed slopes needn't be a level's. The values hold only for the printed form and its copies under the host's symmetry. Any form on an unlike site or along an unlike bond (basal instead of along c, or the reverse) wasn't strained, though it can lie close in energy and have slopes of the other sign.", "notes": [], "host_crystal": {"space_group": "P6_3mc", "a_b_c_Å": {"HSE06": [3.105, 3.105, 4.968], "DD-r²SCAN": [3.094, 3.094, 4.951], "r²SCAN": [3.107, 3.107, 4.979]}, "volume_per_atom_Å3": {"HSE06": 10.37, "DD-r²SCAN": 10.26, "r²SCAN": 10.41}, "bulk_modulus_GPa": {"HSE06": 212, "DD-r²SCAN": 220, "r²SCAN": 210}, "elastic_constants_in_HSE06_GPa": {"C11": 406, "C12": 140, "C13": 110, "C33": 381, "C44": 123, "C66": 133}, "band_gap_eV": {"HSE06": 5.62, "DD-r²SCAN": 6.79, "r²SCAN": 4.91}, "gap_under_pressure_meV_per_GPa": {"HSE06": 43.7, "DD-r²SCAN": 43.8, "r²SCAN": 42.1, "G₀W₀": 47.5}, "dipole_to_add_per_unit_charge_for_the_conduction_band_in_HSE06_eV": [12.2, 12.2, 4.4, 0.0, 0.0, 0.0]}, "states": [{"charge": 1, "net_spin_μB": 2, "structure_in_HSE06": {"point_group_within_0.04_Å": "m", "in_words": "One B has 3 N at 1.48 to 1.53 Å, and lies 0.59 Å from a site of Al, which in the perfect crystal has 4 neighbours at a mean 1.89 Å. One Mg has 3 N at 1.99 to 2.05 Å and 1 N at 2.34 Å, and lies 0.28 Å from a site of Al, which in the perfect crystal has 4 neighbours at a mean 1.89 Å. The host's other largest moves are N by 0.38 Å. The largest moments, in μB, are 0.70 on N and 0.59 on N.", "nearest_atoms_Å": ["B -0.98 0.56 -1.02", "Mg 0.98 -0.56 1.02", "N -0.71 0.41 0.42", "N -1.92 -0.44 -1.70", "N -0.58 1.88 -1.70", "N 2.71 0.36 0.69", "N 1.04 -2.52 0.69", "N 1.05 -0.61 3.36", "N 1.30 -0.75 -1.83"]}, "Bader_charges_and_volumes_in_HSE06": "B +2.23 e and 2.1 Å³; Mg +1.69 e and 5.2 Å³; the perfect host's Al +2.48 e and 3.7 Å³; the perfect host's N -2.48 e and 17.0 Å³", "elastic_dipole_eV": {"HSE06": [3.7, -1.0, 3.1, 0.9, -1.5, -4.1], "DD-r²SCAN": [4.1, -0.8, 3.6, 0.9, -1.6, -4.3], "r²SCAN": [3.6, -1.0, -0.3, 1.1, -2.0, -3.9]}, "relaxation_volume_Å3": {"HSE06": 1.5, "DD-r²SCAN": 1.7, "r²SCAN": 0.5}, "relaxation_volume_with_the_Fermi_level_at_the_conduction_band_Å3": {"HSE06": 8.5, "DD-r²SCAN": 8.7, "r²SCAN": 7.3}, "slopes_of_the_formation_energy": {"meV_per_%_of_biaxial_strain": {"(0 0 1)": {"HSE06": -9, "DD-r²SCAN": -12, "r²SCAN": -28}}, "meV_per_%_of_strain_under_uniaxial_stress": {"[1 0 0], [0 1 0]": {"HSE06": -34, "DD-r²SCAN": -36, "r²SCAN": -39}, "[1 1 0]": {"HSE06": 58, "DD-r²SCAN": 59, "r²SCAN": 49}}}}, {"charge": 0, "net_spin_μB": 1, "structure_in_HSE06": {"point_group_within_0.04_Å": "m", "in_words": "One B has 3 N at 1.47 to 1.54 Å, and lies 0.57 Å from a site of Al, which in the perfect crystal has 4 neighbours at a mean 1.89 Å. One Mg has 4 N at 2.02 to 2.12 Å, and lies on a site of Al, which in the perfect crystal has 4 neighbours at a mean 1.89 Å. The host's other largest moves are N by 0.37 Å and N by 0.30 Å. The largest moments, in μB, are 0.71 on N.", "nearest_atoms_Å": ["B -0.99 0.57 -1.10", "Mg 0.99 -0.57 1.10", "N -0.72 0.42 0.33", "N -1.94 -0.43 -1.79", "N -0.60 1.89 -1.79", "N 2.69 0.37 0.58", "N 1.03 -2.52 0.58", "N 1.01 -0.58 3.17", "N 1.28 -0.74 -1.96"]}, "Bader_charges_and_volumes_in_HSE06": "B +2.23 e and 2.1 Å³; Mg +1.69 e and 5.0 Å³", "elastic_dipole_eV": {"HSE06": [4.4, -0.5, -1.5, 1.5, -2.6, -4.2], "DD-r²SCAN": [4.6, -0.5, -1.5, 1.5, -2.6, -4.3], "r²SCAN": [4.1, -0.6, -1.7, 1.4, -2.5, -4.0]}, "relaxation_volume_Å3": {"HSE06": 0.5, "DD-r²SCAN": 0.5, "r²SCAN": 0.4}, "slopes_of_the_formation_energy": {"meV_per_%_of_biaxial_strain": {"(0 0 1)": {"HSE06": -47, "DD-r²SCAN": -50, "r²SCAN": -44}}, "meV_per_%_of_strain_under_uniaxial_stress": {"[1 0 0], [0 1 0]": {"HSE06": -48, "DD-r²SCAN": -50, "r²SCAN": -46}, "[1 1 0]": {"HSE06": 46, "DD-r²SCAN": 47, "r²SCAN": 44}}}}, {"charge": -1, "net_spin_μB": 0, "structure_in_HSE06": {"point_group_within_0.1_Å": "1", "in_words": "One Mg has 4 N at 2.01 to 2.07 Å, and lies on a site of Al, which in the perfect crystal has 4 neighbours at a mean 1.89 Å. One B has 4 N at 1.58 to 1.71 Å, and lies on a site of Al, which in the perfect crystal has 4 neighbours at a mean 1.89 Å. The host's other largest moves are N by 0.32 Å.", "nearest_atoms_Å": ["Mg -0.74 -1.34 -0.01", "B 0.74 1.34 0.01", "N -0.58 0.66 -0.55", "N 0.80 2.93 -0.51", "N 0.77 1.32 1.69", "N 2.15 0.52 -0.52", "N 0.88 -2.35 -0.62", "N -0.78 -1.38 2.03", "N -2.42 -2.33 -0.62"]}, "Bader_charges_and_volumes_in_HSE06": "Mg +1.68 e and 4.9 Å³; B +2.17 e and 2.1 Å³", "elastic_dipole_eV": {"HSE06": [-3.8, -2.1, -13.7, 0.1, -0.5, 0.8], "DD-r²SCAN": [-3.7, -1.9, -13.8, 0.0, -0.5, 0.8], "r²SCAN": [-3.6, -1.8, -13.6, 0.0, -0.5, 0.7]}, "relaxation_volume_Å3": {"HSE06": -5.3, "DD-r²SCAN": -5.1, "r²SCAN": -5.2}, "relaxation_volume_with_the_Fermi_level_at_the_conduction_band_Å3": {"HSE06": -12.3, "DD-r²SCAN": -12.1, "r²SCAN": -11.9}, "slopes_of_the_formation_energy": {"meV_per_%_of_biaxial_strain": {"(0 0 1)": {"HSE06": -19, "DD-r²SCAN": -22, "r²SCAN": -21}}, "meV_per_%_of_strain_under_uniaxial_stress": {"[1 0 0]": {"HSE06": 4, "DD-r²SCAN": 4, "r²SCAN": 4}, "[1 1 0]": {"HSE06": -21, "DD-r²SCAN": -22, "r²SCAN": -21}, "[0 1 0]": {"HSE06": -4, "DD-r²SCAN": -5, "r²SCAN": -5}}}}], "levels": [{"transition": "(+1/0)", "notes": ["In r²SCAN it lies outside the gap."], "above_the_valence_band_eV": {"HSE06": 0.23, "DD-r²SCAN": 0.72, "r²SCAN": -0.06}, "growth_of_its_distance_from_the_valence_band_meV_per_GPa": {"HSE06": -6, "DD-r²SCAN": -8, "r²SCAN": -1}, "growth_of_its_distance_from_the_conduction_band_meV_per_GPa": {"HSE06": 50, "DD-r²SCAN": 51, "r²SCAN": 43}}, {"transition": "(0/-1)", "notes": ["These charges' lowest forms are different centres, on unlike sites, along unlike axes or with their parts exchanged. So this level and its shifts hold only if the defect can move from one to the other."], "above_the_valence_band_eV": {"HSE06": 1.33, "DD-r²SCAN": 1.92, "r²SCAN": 0.87}, "growth_of_its_distance_from_the_valence_band_meV_per_GPa": {"HSE06": -36, "DD-r²SCAN": -35, "r²SCAN": -35}, "growth_of_its_distance_from_the_conduction_band_meV_per_GPa": {"HSE06": 80, "DD-r²SCAN": 79, "r²SCAN": 77}}], "agreement_of_the_methods": "Each of the defect's volumes and slopes has 3 methods. Of the 16 that aren't close to zero, they agree on every sign, and their range is a median 11% of the largest size. They agree on the order of the charges' volumes.", "series_in_HSE06": {"hydrostatic_pressure": {"volume_change_%": [-1.5, 0.0, 1.5], "pressure_GPa": [3.27, 0.0, -3.08], "band_gap_eV": [5.761, 5.623, 5.485], "charge_+1": {"change_in_formation_energy_meV": [26, 0, -34], "the_same_at_the_conduction_band_meV": [164, 0, -172], "mean_distance_from_B_to_its_3_nearest_N_Å": [1.507, 1.512, 1.517], "mean_distance_from_Mg_to_its_3_nearest_N_Å": [1.995, 2.006, 2.016]}, "charge_0": {"change_in_formation_energy_meV": [6, 0, -13], "mean_distance_from_B_to_its_3_nearest_N_Å": [1.509, 1.514, 1.519], "mean_distance_from_Mg_to_its_4_nearest_N_Å": [2.041, 2.056, 2.07]}, "charge_-1": {"change_in_formation_energy_meV": [-110, 0, 102], "mean_distance_from_Mg_to_its_4_nearest_N_Å": [2.029, 2.041, 2.054], "mean_distance_from_B_to_its_4_nearest_N_Å": [1.654, 1.663, 1.673]}, "(+1/0)_above_the_valence_band_eV": [0.214, 0.234, 0.255], "(0/-1)_between_different_centres_above_the_valence_band_eV": [1.212, 1.328, 1.443]}, "biaxial_strain_on_(0 0 1)": {"strain_%": [-2.0, -1.0, 0.0, 1.0, 2.0], "stress_GPa": [-10.51, -5.05, 0.0, 4.65, 8.92], "volume_change_per_unit_strain": 1.42, "band_gap_eV": [6.014, 5.84, 5.623, 5.405, 5.189], "rise_of_the_valence_top_beyond_its_mean_slope_meV": [28, -2, 0, -4, -15], "charge_+1": {"change_in_formation_energy_meV": [2, -4, 0, -22, -67], "the_same_at_the_conduction_band_meV": [393, 213, 0, -239, -501], "mean_distance_from_B_to_its_3_nearest_N_Å": [1.504, 1.508, 1.512, 1.517, 1.52], "mean_distance_from_Mg_to_its_3_nearest_N_Å": [1.977, 1.991, 2.006, 2.022, 2.039]}, "charge_0": {"change_in_formation_energy_meV": [48, 36, 0, -58, -135], "mean_distance_from_B_to_its_3_nearest_N_Å": [1.506, 1.51, 1.514, 1.518, 1.522], "mean_distance_from_Mg_to_its_4_nearest_N_Å": [2.027, 2.041, 2.056, 2.071, 2.087]}, "charge_-1": {"change_in_formation_energy_meV": [-18, 14, 0, -23, -52], "mean_distance_from_Mg_to_its_4_nearest_N_Å": [2.014, 2.027, 2.041, 2.056, 2.071], "mean_distance_from_B_to_its_4_nearest_N_Å": [1.648, 1.656, 1.663, 1.672, 1.682]}, "(+1/0)_above_the_valence_band_eV": [0.28, 0.274, 0.234, 0.198, 0.166], "(0/-1)_between_different_centres_above_the_valence_band_eV": [1.261, 1.306, 1.328, 1.363, 1.41]}, "uniaxial_stress_along_[1 0 0]_unless_another_is_named": {"strain_%": [-1.0, 0.0, 1.0], "stress_GPa": [-3.53, 0.0, 3.35], "volume_change_per_unit_strain": 0.51, "band_gap_eV": [5.698, 5.623, 5.544], "charge_+1": {"direction": ["[1 1 0]", null, "[1 0 0]"], "change_in_formation_energy_meV": [-61, 0, -40], "the_same_at_the_conduction_band_meV": [15, 0, -118], "mean_distance_from_B_to_its_3_nearest_N_Å": [1.509, 1.512, 1.513], "mean_distance_from_Mg_to_its_3_nearest_N_Å": [2.002, 2.006, 2.012]}, "charge_0": {"direction": ["[1 1 0]", null, "[1 0 0]"], "change_in_formation_energy_meV": [-48, 0, -54], "mean_distance_from_B_to_its_3_nearest_N_Å": [1.51, 1.514, 1.514], "mean_distance_from_Mg_to_its_4_nearest_N_Å": [2.052, 2.056, 2.062]}, "charge_-1": {"direction": ["[1 0 0]", null, "[1 1 0]"], "change_in_formation_energy_meV": [-6, 0, -23], "mean_distance_from_Mg_to_its_4_nearest_N_Å": [2.037, 2.041, 2.047], "mean_distance_from_B_to_its_4_nearest_N_Å": [1.661, 1.663, 1.666]}, "(+1/0)_above_the_valence_band_eV": [0.246, 0.234, 0.22], "(0/-1)_between_different_centres_above_the_valence_band_eV": [1.37, 1.328, 1.359]}}, "run_times": ["HSE06 relaxation and search for lower states of the perfect supercell, in the DFT code (300 atoms): 30 s on one H100.", "HSE06 relaxation and search for lower states, in the DFT code, 3 runs (300 atoms): 761 to 1,885 s each on 16 vCPUs (AMD EPYC, Intel Xeon).", "HSE06 relaxations and searches for lower states under strain of the perfect supercell, in the DFT code, 4 runs (300 atoms): 50 to 97 s each on one H200.", "HSE06 relaxations and searches for lower states under strain, in the DFT code, 3 runs (300 atoms): 7,293 to 9,312 s each on 16 vCPUs (AMD EPYC, Intel Xeon).", "DD-r²SCAN relaxation and search for lower states of the perfect supercell, in the DFT code (300 atoms): 43 s on one H200.", "DD-r²SCAN relaxation and search for lower states, in the DFT code, 3 runs (300 atoms): 43 to 64 s each on one H100.", "r²SCAN relaxation and search for lower states of the perfect supercell, in the DFT code (300 atoms): 66 s on 16 vCPUs (AMD EPYC).", "r²SCAN relaxation and search for lower states, in the DFT code, 3 runs (300 atoms): 170 to 262 s each on 16 vCPUs (AMD EPYC, Intel Xeon)."]}